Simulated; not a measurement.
{"material": "F-43m InAs(110) on Ia-3 Lu₂O₃(110)", "family": "junctions of semiconductors and insulators", "design": {"substrate": "Lu2O3", "film": "InAs", "fit": 1}, "method": "One abrupt interface between two stoichiometric slabs in vacuum, at 0 K, with the film strained to the substrate. Indices are on the axes of each space group's standard setting. Each crystal was relaxed beforehand in r²SCAN+rVV10 in VASP. The learned potential PET-MAD ranked its faces and endings, and with D3 chose the arrangement, and but for magnetic metals and some other magnets set the film's thinning and inner displacements and each slab's far face, which DFT holds as they are. r²SCAN+rVV10 in our DFT code (PAW, 480 eV, dipole correction) relaxed up to 6 Å on each side of the interface, and the same atoms of each slab alone, for up to three pairs of endings. The values are those of the pair with the highest work of separation less the cost of its two cuts, which is the potential's less what the bare slabs gain in DFT. Band edges are those of the unstrained bulk crystals in HSE06, plus any spin–orbit shift from r²SCAN in VASP, lined up by the atoms' potentials in each slab's middle, and followed to the interface along any field there.", "check_against_measurements": {"summary": "The valence offsets were compared with published measurements on 103 pairs, whatever face was measured, and the conduction offsets on 40, many of them derived from measured gaps. They were 0.91 and 0.93 eV off (root mean square). Half of the valence offsets were within 0.38 eV, but 19 missed by over 1 eV, and the worst by 3.9 eV. Sorted afterwards, those with a face that is said to be made neutral by a partly filled plane, or with a warning of a field, did no better than predicting no change, and those with a gap of over 6 eV were about 1.2 eV off. The work and the dipole are unchecked. About a fifth of the library was added after this comparison: most of its magnets, ordered alloys and semimetals, every crystal of over 24 atoms, and those with Pr, Nd or a noble gas.", "properties": {"valence offset": {"bar": "missed, with a mean error in a change of 0.92 eV, against a bar of 0.35 and 1.76 for predicting no change", "least_change_taken_as_resolved": "0.95 eV"}, "conduction offset": {"bar": "missed, with a mean error in a change of 0.70 eV, against a bar of 0.35 and 1.42 for predicting no change", "least_change_taken_as_resolved": "0.95 eV"}}}, "warnings": ["The 4f electrons of Lu are held in the core, as for a trivalent atom, by pslibrary's PAW files with an added f projector that was set by agreement with VASP.", "Only those faces of Lu₂O₃ that have small cells were tried, so it may have one of lower energy.", "Nothing tests how far the two crystals would react in time, or whether this interface could be grown. Other faces, endings or oxygen contents can give very different values."], "caution": "Some of these results are doubtful; see the notes after them.", "substrate": {"formula": "Lu2O3", "space_group": "Ia-3", "face": "(110)", "cells_in_the_ending": 1, "outer_planes_before_relaxing": "Lu₃O₃, LuO₃ at 0.4 Å, LuO₃ at 1.8 Å, Lu₃O₂ at 2.2 Å", "on_the_relaxed_bare_face": "each element's outermost atom lies at a depth of 0.0 Å for O and 0.1 Å for Lu", "hse06_gap_eV": 5.72, "r2scan_rvv10_gap_without_spin_orbit_coupling_eV": 4.64, "spin_orbit_coupling_included": true, "bare_ionisation_energy_eV": 6.01, "bare_electron_affinity_eV": 0.29}, "film": {"formula": "InAs", "space_group": "F-43m", "face": "(110)", "cells_in_the_ending": 1, "outer_planes_before_relaxing": "InAs, InAs at 2.2 Å", "on_the_relaxed_bare_face": "each element's outermost atom lies at a depth of 0.0 Å for As and 0.8 Å for In", "note": "The lattice lengths are the unstrained crystal's, and the bare levels the strained film's.", "hse06_gap_eV": 0.29, "r2scan_rvv10_gap_without_spin_orbit_coupling_eV": 0.12, "spin_orbit_coupling_included": true, "bare_ionisation_energy_eV": 5.05, "bare_electron_affinity_eV": 4.76}, "fit": "6 cells of InAs(110) on 2 of Lu₂O₃(110), with [1-1-1] along [001], in 148.3 Å² and 332 atoms; the film is strained by −2.9% and −2.9% in the plane and +2.4% along its normal", "values": {"valence_offset_eV": 2.57, "conduction_offset_eV": -2.86, "work_of_separation_J_per_m2": 0.69, "shortest_distance_across_A": 2.18, "interface_dipole_eV": 1.61, "alignment": "straddling (type I), with the lower conduction edge in InAs and the higher valence edge in InAs"}, "standard_errors": {}, "definitions": {"valence_offset_eV": "The film's valence edge less the substrate's.", "conduction_offset_eV": "The film's conduction edge less the substrate's.", "work_of_separation_J_per_m2": "The energy to part the interface into two relaxed slabs, with the film still strained.", "shortest_distance_across_A": "The shortest distance between an atom of the substrate and one of the film.", "interface_dipole_eV": "How far joining raises the film's levels against the substrate's, from where a common vacuum level puts them."}, "search": ["the learned potential PET-MAD, with D3's dispersion, relaxed 64 placings of 2 pairs of endings, and has a work of separation of 0.75 J/m² for this one", "Lu₂O₃ ends, before relaxing and in one cell of its face, in Lu₃O₃, LuO₃ at 0.4 Å, LuO₃ at 1.8 Å, Lu₃O₂ at 2.2 Å", "InAs ends, before relaxing and in one cell of its face, in InAs, InAs at 2.2 Å"], "other_endings": ["in the same DFT with Lu₂O₃ ending in LuO₃, Lu₃O₂ at 0.4 Å, O at 0.6 Å, Lu₃O₃ at 2.0 Å, which ranks 0.05 J/m² behind: valence offset +2.55 eV, conduction offset −2.88 eV, dipole +1.39 eV and work of separation 0.64 J/m², with a bare ionisation energy of 6.21 eV for Lu₂O₃ and In–O nearest across (its joined cell's furthest atom, of In, moved 0.82 Å)"], "bonding": "shortest distance across 2.18 Å (In–O, the film's atom first); contacts within 1.17 times their covalent radii and 0.7 Å of both atoms' shortest: In–O 2.7 per nm² at 2.18–2.23 Å, As–Lu 5.4 per nm² at 2.88–3.30 Å, In–Lu 1.3 per nm² at 3.33–3.45 Å", "structure": {"cell_A": [[5.912, 8.36, 0.0], [-11.824, 8.36, 0.0], [0.0, 0.0, 56.0]], "symbols": "O Lu O O Lu Lu O O Lu O Lu O O O Lu Lu O O O Lu O Lu O O Lu Lu O O Lu O Lu O O O Lu Lu O O O Lu O Lu O O Lu Lu O O Lu O Lu O O O Lu Lu O O O Lu O Lu O O Lu Lu O O Lu O Lu O O O Lu Lu O O O Lu O Lu O O Lu Lu O O Lu O Lu O O O Lu Lu O O O Lu O Lu O O Lu Lu O O Lu O Lu O O O Lu Lu O O O Lu O Lu O O Lu Lu O O Lu O Lu O O O Lu Lu O O O Lu O Lu O O Lu Lu O O Lu O Lu O O O Lu Lu O O O Lu O Lu O O Lu Lu O O Lu O Lu O O O Lu Lu O O O Lu O Lu O O Lu Lu O O Lu O Lu O O O Lu Lu O O O Lu In As In As In As In As In As In As In As In As In As In As In As In As In As In As In As In As In As In As In As In As In As In As In As In As In As In As In As In As In As In As In As In As In As In As In As In As In As In As In As In As In As In As In As In As In As In As In As In As In As In As In As In As In As In As In As In As In As In As In As In As In As In As In As In As In As In As", "substrate_atoms": 200, "positions_from_the_learned_potential_A": [[0.83, 4.13, 7.28], [-7.64, 8.57, 7.51], [-8.11, 10.65, 7.36], [-5.39, 14.08, 7.5], [1.49, 2.15, 7.68], [4.46, 6.32, 7.72], [2.37, 6.75, 7.52], [-3.62, 10.23, 7.87], [-1.2, 4.03, 7.86], [-9.64, 8.37, 7.9], [1.67, 5.17, 8.95], [5.08, 7.59, 9.23], [-6.75, 9.13, 9.29], [-7.91, 13.41, 9.26], [-7.57, 11.25, 9.36], [-1.66, 7.02, 9.28], [-5.45, 11.64, 9.53], [2.0, 3.0, 9.56], [-0.44, 5.22, 9.51], [-4.6, 9.59, 9.62], [-0.72, 8.26, 10.88], [4.23, 6.41, 11.01], [1.97, 6.21, 10.96], [-0.43, 2.23, 11.15], [-4.42, 12.55, 11.22], [-7.4, 8.36, 11.24], [-5.46, 14.49, 11.3], [-7.89, 10.52, 11.46], [-10.14, 10.32, 11.45], [-5.19, 8.43, 11.56], [-1.28, 7.18, 12.81], [-5.46, 11.49, 12.88], [-7.9, 13.77, 12.89], [-0.45, 5.08, 12.97], [1.67, 5.5, 13.05], [-4.24, 9.68, 13.05], [1.98, 3.36, 13.13], [0.83, 7.59, 13.2], [-10.99, 9.13, 13.21], [-7.59, 11.63, 13.29], [3.79, 8.36, 14.54], [-4.63, 12.68, 14.62], [-2.25, 6.5, 14.62], [-8.16, 10.13, 14.77], [4.43, 6.27, 14.86], [1.48, 2.09, 14.86], [-0.7, 2.41, 14.94], [2.25, 6.04, 15.09], [1.67, 8.22, 15.1], [-6.74, 12.55, 15.18], [-4.24, 9.27, 16.43], [2.12, 3.41, 16.5], [-0.83, 4.95, 16.51], [-10.85, 9.18, 16.59], [-1.67, 7.04, 16.67], [-7.59, 11.22, 16.67], [0.45, 7.46, 16.75], [4.94, 7.13, 16.82], [-6.36, 9.41, 16.83], [1.28, 5.36, 16.91], [-6.62, 12.45, 18.16], [1.28, 2.23, 18.24], [-3.93, 10.41, 18.24], [2.51, 6.41, 18.39], [-7.39, 8.36, 18.48], [-1.48, 4.18, 18.48], [-8.42, 10.31, 18.56], [-1.98, 6.31, 18.71], [-7.19, 14.49, 18.72], [0.7, 4.27, 18.8], [-7.2, 11.39, 20.08], [0.44, 7.3, 20.13], [-10.82, 9.57, 20.16], [-6.35, 9.26, 20.2], [-4.24, 9.72, 20.36], [1.68, 5.5, 20.34], [4.96, 7.54, 20.35], [-5.07, 11.81, 20.54], [-8.06, 13.34, 20.44], [-1.68, 7.5, 20.51], [0.86, 4.22, 22.06], [-7.53, 8.46, 21.87], [-8.21, 10.64, 21.84], [-5.23, 14.34, 22.1], [-10.34, 10.41, 22.2], [4.41, 6.36, 22.19], [2.23, 6.6, 22.24], [-3.7, 10.28, 22.48], [-1.32, 4.0, 22.24], [-9.65, 8.34, 22.52], [1.81, 5.14, 23.8], [5.13, 7.74, 23.78], [-6.54, 9.23, 23.56], [-7.93, 13.11, 23.41], [-7.6, 11.12, 23.86], [-1.67, 7.15, 23.81], [-5.44, 11.54, 24.45], [-9.77, 10.98, 24.26], [0.13, 6.3, 24.68], [-4.6, 9.46, 24.18], [-2.13, 12.49, 7.28], [1.23, 8.57, 7.51], [0.76, 10.65, 7.36], [-2.43, 5.72, 7.5], [-1.47, 10.51, 7.68], [-4.41, 6.32, 7.72], [-6.49, 6.75, 7.52], [-0.66, 1.87, 7.87], [-4.16, 12.39, 7.86], [-0.77, 8.37, 7.9], [-7.2, 5.17, 8.95], [-3.79, 7.59, 9.23], [2.12, 9.13, 9.29], [-4.96, 5.05, 9.26], [1.3, 11.25, 9.36], [-4.62, 15.38, 9.28], [-2.5, 3.28, 9.53], [-0.96, 11.36, 9.56], [-3.39, 13.58, 9.51], [-1.64, 1.23, 9.62], [-9.59, 8.26, 10.88], [-4.64, 6.41, 11.01], [-6.9, 6.21, 10.96], [-3.39, 10.59, 11.15], [-1.47, 4.19, 11.22], [1.47, 8.36, 11.24], [-2.51, 6.13, 11.3], [0.98, 10.52, 11.46], [-1.27, 10.32, 11.45], [3.67, 8.43, 11.56], [-4.24, 15.54, 12.81], [-2.51, 3.13, 12.88], [-4.94, 5.41, 12.89], [-3.4, 13.44, 12.97], [-7.19, 5.5, 13.05], [-1.28, 1.32, 13.05], [-0.97, 11.72, 13.13], [-8.04, 7.59, 13.2], [-2.12, 9.13, 13.21], [-4.63, 3.27, 13.29], [-5.08, 8.36, 14.54], [-1.67, 4.32, 14.62], [-5.21, 14.86, 14.62], [0.7, 10.13, 14.77], [-4.43, 6.27, 14.86], [-1.48, 10.45, 14.86], [-3.66, 10.77, 14.94], [-6.62, 6.04, 15.09], [-7.19, 8.22, 15.1], [-3.79, 4.18, 15.18], [-1.28, 0.91, 16.43], [-0.83, 11.77, 16.5], [-3.79, 13.31, 16.51], [-1.98, 9.18, 16.59], [-4.63, 15.4, 16.67], [1.28, 11.22, 16.67], [-8.42, 7.46, 16.75], [-3.93, 7.13, 16.82], [2.51, 9.41, 16.83], [-7.59, 5.36, 16.91], [-3.66, 4.09, 18.16], [-1.67, 10.59, 18.24], [-0.97, 2.05, 18.24], [-6.36, 6.41, 18.39], [1.48, 8.36, 18.48], [-4.43, 12.54, 18.48], [0.45, 10.31, 18.56], [-4.94, 14.68, 18.71], [-4.24, 6.13, 18.72], [-2.25, 12.63, 18.8], [1.66, 11.35, 20.05], [-8.41, 7.29, 20.14], [-2.0, 9.62, 20.17], [2.51, 9.25, 20.22], [-1.28, 1.29, 20.26], [-7.19, 5.48, 20.31], [-3.92, 7.52, 20.42], [-2.12, 3.42, 20.42], [-5.06, 4.94, 20.46], [-4.62, 15.79, 20.54], [-2.18, 12.59, 21.82], [1.28, 8.52, 21.9], [0.68, 10.73, 21.87], [-2.1, 5.98, 22.08], [-1.49, 10.54, 22.19], [-4.41, 6.21, 22.19], [-6.55, 6.54, 22.2], [-0.7, 1.86, 22.29], [-4.26, 12.44, 22.56], [-0.85, 8.44, 22.47], [-7.19, 5.12, 23.72], [-3.75, 7.63, 23.59], [2.22, 9.21, 23.62], [-4.89, 5.09, 24.14], [1.26, 11.23, 23.92], [-4.66, 15.41, 23.88], [-2.58, 3.35, 23.7], [-0.92, 11.42, 24.05], [-3.33, 13.76, 24.03], [-1.75, 1.28, 24.01], [-0.35, 8.07, 47.97], [1.18, 10.01, 48.72], [0.79, 11.12, 46.34], [-1.69, 11.87, 46.2], [-0.21, 7.67, 44.0], [1.25, 9.82, 44.07], [0.78, 11.13, 41.84], [-1.7, 11.88, 41.84], [-4.14, 6.25, 39.64], [1.26, 9.79, 39.64], [0.78, 11.13, 37.43], [-3.67, 4.91, 37.43], [-0.2, 7.64, 35.23], [1.26, 9.79, 35.23], [0.78, 11.13, 33.03], [-1.7, 11.88, 33.03], [-0.22, 7.62, 30.82], [1.17, 9.82, 30.82], [0.78, 11.11, 28.58], [-1.74, 11.78, 28.63], [0.03, 7.47, 26.49], [1.33, 9.74, 26.42], [-6.26, 12.25, 47.97], [-4.73, 14.19, 48.72], [-5.12, 15.3, 46.34], [4.22, 7.69, 46.2], [-6.12, 11.85, 44.0], [-4.66, 14.0, 44.07], [-5.13, 15.31, 41.84], [4.21, 7.7, 41.84], [-10.06, 10.43, 39.64], [-4.65, 13.97, 39.64], [-5.13, 15.31, 37.43], [-9.58, 9.09, 37.43], [-6.11, 11.82, 35.23], [-4.65, 13.97, 35.23], [-5.13, 15.31, 33.03], [4.21, 7.7, 33.03], [-6.01, 11.75, 30.74], [-4.59, 13.92, 30.89], [-5.09, 15.52, 28.92], [4.2, 7.58, 29.06], [-5.92, 12.26, 26.45], [-4.74, 14.51, 26.61], [3.6, 9.46, 47.97], [-0.79, 3.05, 48.72], [-1.18, 4.15, 46.34], [-3.66, 4.91, 46.2], [3.73, 9.06, 44.0], [-0.72, 2.85, 44.07], [-1.19, 4.16, 41.84], [-3.67, 4.91, 41.84], [-0.2, 7.64, 39.64], [-0.71, 2.82, 39.64], [-1.19, 4.16, 37.43], [0.27, 6.3, 37.43], [3.74, 9.04, 35.23], [-0.71, 2.82, 35.23], [-1.19, 4.16, 33.03], [-3.67, 4.91, 33.03], [3.66, 9.18, 31.02], [-0.73, 2.89, 30.78], [-1.33, 4.17, 28.53], [-3.8, 4.96, 28.37], [3.73, 9.27, 27.27], [-0.79, 2.86, 26.29], [-2.32, 13.65, 47.97], [-6.7, 7.23, 48.72], [-7.09, 8.33, 46.34], [-9.57, 9.09, 46.2], [-2.18, 13.24, 44.0], [-6.63, 7.03, 44.07], [-7.1, 8.34, 41.84], [-9.58, 9.09, 41.84], [-6.11, 11.82, 39.64], [-6.63, 7.0, 39.64], [-7.1, 8.34, 37.43], [-5.64, 10.48, 37.43], [-2.17, 13.22, 35.23], [-6.63, 7.0, 35.23], [-7.1, 8.34, 33.03], [-9.58, 9.09, 33.03], [-2.1, 13.22, 30.83], [-6.62, 7.05, 30.74], [-7.07, 8.37, 28.47], [-9.52, 9.26, 28.55], [-2.36, 13.66, 26.98], [-6.84, 7.25, 26.04], [1.62, 2.5, 47.97], [-8.67, 12.8, 48.72], [2.76, 5.54, 46.34], [0.28, 6.3, 46.2], [-10.06, 10.46, 44.0], [-8.6, 12.61, 44.07], [2.75, 5.55, 41.84], [0.27, 6.3, 41.84], [3.74, 9.04, 39.64], [-8.6, 12.58, 39.64], [2.75, 5.55, 37.43], [4.21, 7.7, 37.43], [-10.06, 10.43, 35.23], [-8.6, 12.58, 35.23], [2.75, 5.55, 33.03], [0.27, 6.3, 33.03], [-10.07, 10.44, 30.83], [-8.5, 12.48, 30.94], [2.8, 5.39, 28.78], [0.32, 6.16, 28.69], [1.76, 2.51, 26.46], [-8.51, 12.97, 26.39], [-4.29, 6.68, 47.97], [-2.76, 8.62, 48.72], [-3.15, 9.72, 46.34], [-5.63, 10.48, 46.2], [-4.15, 6.28, 44.0], [-2.69, 8.43, 44.07], [-3.16, 9.73, 41.84], [-5.64, 10.48, 41.84], [-2.17, 13.22, 39.64], [-2.68, 8.39, 39.64], [-3.16, 9.73, 37.43], [-1.7, 11.88, 37.43], [-4.14, 6.25, 35.23], [-2.68, 8.39, 35.23], [-3.16, 9.73, 33.03], [-5.64, 10.48, 33.03], [-4.16, 6.19, 30.73], [-2.7, 8.36, 30.82], [-3.12, 9.55, 28.53], [-5.55, 10.5, 28.43], [-4.42, 6.23, 25.98], [-2.61, 8.3, 26.28]], "relaxed_positions_A": [[0.83, 4.13, 7.28], [-7.64, 8.57, 7.51], [-8.11, 10.65, 7.36], [-5.39, 14.08, 7.5], [1.49, 2.15, 7.68], [4.46, 6.32, 7.72], [2.37, 6.75, 7.52], [-3.62, 10.23, 7.87], [-1.2, 4.03, 7.86], [-9.64, 8.37, 7.9], [1.67, 5.17, 8.95], [5.08, 7.59, 9.23], [-6.75, 9.13, 9.29], [-7.91, 13.41, 9.26], [-7.57, 11.25, 9.36], [-1.66, 7.02, 9.28], [-5.45, 11.64, 9.53], [2.0, 3.0, 9.56], [-0.44, 5.22, 9.51], [-4.6, 9.59, 9.62], [-0.72, 8.26, 10.88], [4.23, 6.41, 11.01], [1.97, 6.21, 10.96], [-0.43, 2.23, 11.15], [-4.42, 12.55, 11.22], [-7.4, 8.36, 11.24], [-5.46, 14.49, 11.3], [-7.89, 10.52, 11.46], [-10.14, 10.32, 11.45], [-5.19, 8.43, 11.56], [-1.28, 7.18, 12.81], [-5.46, 11.49, 12.88], [-7.9, 13.77, 12.89], [-0.45, 5.08, 12.97], [1.67, 5.5, 13.05], [-4.24, 9.68, 13.05], [1.98, 3.36, 13.13], [0.83, 7.59, 13.2], [-10.99, 9.13, 13.21], [-7.59, 11.63, 13.29], [3.79, 8.36, 14.54], [-4.63, 12.68, 14.62], [-2.25, 6.5, 14.62], [-8.16, 10.13, 14.77], [4.43, 6.27, 14.86], [1.48, 2.09, 14.86], [-0.7, 2.41, 14.94], [2.25, 6.04, 15.09], [1.67, 8.22, 15.1], [-6.74, 12.55, 15.18], [-4.24, 9.27, 16.43], [2.12, 3.41, 16.5], [-0.83, 4.95, 16.51], [-10.85, 9.18, 16.59], [-1.67, 7.04, 16.67], [-7.59, 11.22, 16.67], [0.45, 7.46, 16.75], [4.94, 7.13, 16.82], [-6.36, 9.41, 16.83], [1.28, 5.36, 16.91], [-6.62, 12.45, 18.16], [1.28, 2.23, 18.24], [-3.93, 10.41, 18.24], [2.51, 6.41, 18.39], [-7.39, 8.36, 18.48], [-1.48, 4.18, 18.48], [-8.42, 10.31, 18.56], [-1.98, 6.31, 18.71], [-7.19, 14.49, 18.72], [0.7, 4.27, 18.8], [-7.19, 11.38, 20.04], [0.44, 7.3, 20.11], [-10.84, 9.58, 20.14], [-6.35, 9.27, 20.17], [-4.25, 9.72, 20.33], [1.69, 5.5, 20.32], [4.97, 7.54, 20.33], [-5.07, 11.8, 20.5], [-8.05, 13.34, 20.41], [-1.68, 7.5, 20.49], [0.86, 4.23, 22.02], [-7.54, 8.47, 21.83], [-8.22, 10.64, 21.79], [-5.22, 14.33, 22.06], [-10.34, 10.42, 22.15], [4.42, 6.34, 22.14], [2.24, 6.62, 22.18], [-3.69, 10.29, 22.42], [-1.32, 4.0, 22.21], [-9.67, 8.34, 22.45], [1.81, 5.18, 23.72], [5.13, 7.73, 23.68], [-6.54, 9.25, 23.5], [-7.96, 13.12, 23.37], [-7.6, 11.13, 23.77], [-1.67, 7.16, 23.76], [-5.44, 11.56, 24.36], [-9.74, 10.95, 24.19], [0.12, 6.32, 24.61], [-4.62, 9.48, 24.11], [-2.13, 12.49, 7.28], [1.23, 8.57, 7.51], [0.76, 10.65, 7.36], [-2.43, 5.72, 7.5], [-1.47, 10.51, 7.68], [-4.41, 6.32, 7.72], [-6.49, 6.75, 7.52], [-0.66, 1.87, 7.87], [-4.16, 12.39, 7.86], [-0.77, 8.37, 7.9], [-7.2, 5.17, 8.95], [-3.79, 7.59, 9.23], [2.12, 9.13, 9.29], [-4.96, 5.05, 9.26], [1.3, 11.25, 9.36], [-4.62, 15.38, 9.28], [-2.5, 3.28, 9.53], [-0.96, 11.36, 9.56], [-3.39, 13.58, 9.51], [-1.64, 1.23, 9.62], [-9.59, 8.26, 10.88], [-4.64, 6.41, 11.01], [-6.9, 6.21, 10.96], [-3.39, 10.59, 11.15], [-1.47, 4.19, 11.22], [1.47, 8.36, 11.24], [-2.51, 6.13, 11.3], [0.98, 10.52, 11.46], [-1.27, 10.32, 11.45], [3.67, 8.43, 11.56], [-4.24, 15.54, 12.81], [-2.51, 3.13, 12.88], [-4.94, 5.41, 12.89], [-3.4, 13.44, 12.97], [-7.19, 5.5, 13.05], [-1.28, 1.32, 13.05], [-0.97, 11.72, 13.13], [-8.04, 7.59, 13.2], [-2.12, 9.13, 13.21], [-4.63, 3.27, 13.29], [-5.08, 8.36, 14.54], [-1.67, 4.32, 14.62], [-5.21, 14.86, 14.62], [0.7, 10.13, 14.77], [-4.43, 6.27, 14.86], [-1.48, 10.45, 14.86], [-3.66, 10.77, 14.94], [-6.62, 6.04, 15.09], [-7.19, 8.22, 15.1], [-3.79, 4.18, 15.18], [-1.28, 0.91, 16.43], [-0.83, 11.77, 16.5], [-3.79, 13.31, 16.51], [-1.98, 9.18, 16.59], [-4.63, 15.4, 16.67], [1.28, 11.22, 16.67], [-8.42, 7.46, 16.75], [-3.93, 7.13, 16.82], [2.51, 9.41, 16.83], [-7.59, 5.36, 16.91], [-3.66, 4.09, 18.16], [-1.67, 10.59, 18.24], [-0.97, 2.05, 18.24], [-6.36, 6.41, 18.39], [1.48, 8.36, 18.48], [-4.43, 12.54, 18.48], [0.45, 10.31, 18.56], [-4.94, 14.68, 18.71], [-4.24, 6.13, 18.72], [-2.25, 12.63, 18.8], [1.67, 11.35, 20.03], [-8.42, 7.3, 20.11], [-2.01, 9.62, 20.14], [2.51, 9.26, 20.19], [-1.28, 1.29, 20.25], [-7.18, 5.5, 20.28], [-3.91, 7.53, 20.39], [-2.12, 3.41, 20.4], [-5.06, 4.94, 20.44], [-4.62, 15.81, 20.52], [-2.16, 12.58, 21.78], [1.27, 8.52, 21.85], [0.66, 10.71, 21.8], [-2.12, 5.99, 22.06], [-1.48, 10.53, 22.14], [-4.42, 6.23, 22.14], [-6.56, 6.56, 22.14], [-0.69, 1.88, 22.25], [-4.24, 12.44, 22.51], [-0.86, 8.44, 22.41], [-7.18, 5.1, 23.63], [-3.77, 7.63, 23.57], [2.2, 9.22, 23.55], [-4.9, 5.08, 24.03], [1.26, 11.22, 23.85], [-4.67, 15.41, 23.81], [-2.58, 3.31, 23.64], [-0.91, 11.42, 23.97], [-3.31, 13.77, 23.96], [-1.77, 1.26, 23.94], [-0.33, 8.07, 47.94], [1.2, 10.01, 48.69], [0.81, 11.12, 46.3], [-1.68, 11.87, 46.17], [-0.19, 7.67, 43.97], [1.26, 9.82, 44.04], [0.8, 11.13, 41.81], [-1.69, 11.88, 41.81], [-4.13, 6.25, 39.6], [1.27, 9.79, 39.6], [0.8, 11.13, 37.4], [-3.66, 4.91, 37.4], [-0.19, 7.64, 35.2], [1.27, 9.79, 35.2], [0.8, 11.13, 32.99], [-1.69, 11.88, 32.99], [-0.21, 7.62, 30.78], [1.17, 9.83, 30.78], [0.81, 11.14, 28.53], [-1.72, 11.79, 28.57], [0.01, 7.5, 26.44], [1.34, 9.76, 26.37], [-6.24, 12.25, 47.94], [-4.71, 14.19, 48.69], [-5.1, 15.3, 46.3], [4.24, 7.69, 46.17], [-6.11, 11.85, 43.97], [-4.65, 14.0, 44.04], [-5.12, 15.31, 41.81], [4.23, 7.7, 41.81], [-10.04, 10.43, 39.6], [-4.64, 13.97, 39.6], [-5.12, 15.31, 37.4], [-9.57, 9.09, 37.4], [-6.1, 11.82, 35.2], [-4.64, 13.97, 35.2], [-5.12, 15.31, 32.99], [4.23, 7.7, 32.99], [-6.01, 11.73, 30.69], [-4.59, 13.91, 30.86], [-5.09, 15.51, 28.88], [4.2, 7.59, 29.03], [-5.95, 12.27, 26.37], [-4.77, 14.52, 26.55], [3.61, 9.46, 47.94], [-0.77, 3.04, 48.69], [-1.16, 4.15, 46.3], [-3.65, 4.91, 46.17], [3.75, 9.06, 43.97], [-0.71, 2.85, 44.04], [-1.17, 4.16, 41.81], [-3.66, 4.91, 41.81], [-0.19, 7.64, 39.6], [-0.7, 2.82, 39.6], [-1.17, 4.16, 37.4], [0.29, 6.3, 37.4], [3.75, 9.04, 35.2], [-0.7, 2.82, 35.2], [-1.17, 4.16, 32.99], [-3.66, 4.91, 32.99], [3.66, 9.19, 30.98], [-0.71, 2.89, 30.75], [-1.33, 4.16, 28.49], [-3.78, 5.01, 28.3], [3.73, 9.27, 27.23], [-0.78, 2.87, 26.23], [-2.3, 13.64, 47.94], [-6.69, 7.22, 48.69], [-7.07, 8.33, 46.3], [-9.56, 9.09, 46.17], [-2.16, 13.24, 43.97], [-6.62, 7.03, 44.04], [-7.09, 8.34, 41.81], [-9.57, 9.09, 41.81], [-6.1, 11.82, 39.6], [-6.61, 7.0, 39.6], [-7.09, 8.34, 37.4], [-5.63, 10.48, 37.4], [-2.16, 13.22, 35.2], [-6.61, 7.0, 35.2], [-7.09, 8.34, 32.99], [-9.57, 9.09, 32.99], [-2.1, 13.21, 30.78], [-6.61, 7.05, 30.71], [-7.06, 8.33, 28.43], [-9.51, 9.25, 28.49], [-2.4, 13.64, 26.88], [-6.86, 7.24, 25.99], [1.64, 2.5, 47.94], [-8.66, 12.8, 48.69], [2.78, 5.54, 46.3], [0.29, 6.3, 46.17], [-10.05, 10.45, 43.97], [-8.59, 12.61, 44.04], [2.77, 5.55, 41.81], [0.29, 6.3, 41.81], [3.75, 9.04, 39.6], [-8.58, 12.57, 39.6], [2.77, 5.55, 37.4], [4.23, 7.7, 37.4], [-10.04, 10.43, 35.2], [-8.58, 12.57, 35.2], [2.77, 5.55, 32.99], [0.29, 6.3, 32.99], [-10.05, 10.43, 30.77], [-8.49, 12.48, 30.9], [2.8, 5.4, 28.74], [0.32, 6.17, 28.65], [1.77, 2.52, 26.39], [-8.52, 12.99, 26.34], [-4.27, 6.68, 47.94], [-2.74, 8.62, 48.69], [-3.13, 9.72, 46.3], [-5.62, 10.48, 46.17], [-4.14, 6.27, 43.97], [-2.68, 8.43, 44.04], [-3.14, 9.73, 41.81], [-5.63, 10.48, 41.81], [-2.16, 13.22, 39.6], [-2.67, 8.39, 39.6], [-3.14, 9.73, 37.4], [-1.69, 11.88, 37.4], [-4.13, 6.25, 35.2], [-2.67, 8.39, 35.2], [-3.14, 9.73, 32.99], [-5.63, 10.48, 32.99], [-4.14, 6.17, 30.68], [-2.7, 8.35, 30.79], [-3.11, 9.56, 28.51], [-5.56, 10.5, 28.36], [-4.41, 6.3, 25.83], [-2.61, 8.34, 26.24]], "largest_force_eV_per_A": 0.062}, "notes_on_the_results": {"known_limit": "Where our DFT code holds a lanthanide's 4f shell in the core, it uses pslibrary's PAW files with an added f projector. That projector was set by agreement with VASP, so a repeat in VASP isn't wholly independent. Our DFT code often warns that a k-mesh, which is shifted off Γ, lacks the crystal's symmetry. For 107 bulk crystals with that warning, the HSE06 gaps were within 0.1 eV of VASP's. Its effect on the slabs is untested. ", "warnings": ["r²SCAN all but closes InAs's gap, so its edges are less sure.", "The joined cell has rearranged, moving an atom of O in Lu₂O₃ by 1.3 Å, and another search could end elsewhere."]}, "run_times": ["structure search with the learned potential PET-MAD and D3 (332 atoms): 957 s on 16 vCPUs (AMD EPYC).", "r²SCAN+rVV10 potentials and edges of a bulk crystal in our DFT code (40 atoms): 13 s on 16 vCPUs (AMD EPYC).", "HSE06 band edges of a bulk crystal in our DFT code (40 atoms): 102 s on 60 vCPUs (AMD EPYC).", "r²SCAN+rVV10 potentials and edges of a bulk crystal in our DFT code (2 atoms): 4 s on 16 vCPUs (AMD EPYC).", "HSE06 band edges of a bulk crystal in our DFT code (2 atoms): 6 s on 16 vCPUs (AMD EPYC).", "r²SCAN+rVV10 relaxation of a slab in our DFT code, 3 runs (332 atoms): 10,142 to 16,866 s each on 60 vCPUs (Intel Xeon).", "r²SCAN+rVV10 single point of a slab in our DFT code, 2 runs (332 atoms): 5,153 to 5,238 s each on 60 vCPUs (Intel Xeon).", "r²SCAN+rVV10 relaxation of a slab in our DFT code, 2 runs (200 atoms): 1,509 to 2,900 s each on 16 vCPUs (AMD EPYC, Intel Xeon).", "r²SCAN+rVV10 single point of a slab in our DFT code, 2 runs (200 atoms): 849 to 1,227 s each on 16 vCPUs (Intel Xeon).", "r²SCAN+rVV10 relaxation of a slab in our DFT code (132 atoms): 280 s on 16 vCPUs (Intel Xeon).", "r²SCAN+rVV10 single point of a slab in our DFT code (132 atoms): 177 s on 16 vCPUs (Intel Xeon)."]}